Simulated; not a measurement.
{"reaction": "Pt(MeCp)(CH3)3 + H → Pt(MeCp)(CH2)(CH3)2 + H2", "what": "Abstraction in the gas: H takes H from C.", "abbreviations": {"MeCp": "methylcyclopentadienyl, C6H7"}, "about": "One reaction of two uncharged molecules in the gas. The first is a precursor for atomic layer or chemical vapour deposition, a fragment of one or the product of its earlier exchanges, and the other a co-reactant, etchant, by-product or radical that it may meet. Such reactions run where doses overlap, and are only analogues of those on a surface. The reaction was listed by rule, so the same pair may react faster in another way, and its molecules may never have been made. Each is taken as a monomer, though some, such as BH3 and many of Al's, dimerise. Formulas show which atoms are joined, and no multiple bonds.", "method": {"program": "PySCF 2.15.1, in Gaussian basis sets with density fitting. Elements beyond Kr have scalar-relativistic core potentials, and lighter ones no relativity.", "search": "The learned potential OrbMol-v2 searched each molecule's shapes, conformers and spins. It sought the path from random guesses with the bonds half made, and by drawing the free molecules together, and followed each saddle down on both sides. Isomers of one complex are taken to interconvert freely.", "structures": "The lowest few forms of each molecule and the lowest path's saddles were relaxed in ωB97X-D3(BJ), in def2-TZVP with def2-SVP on C and H. So were that path's intermediates, and the reactants' complex and the deepest one where the potential binds them by over 34 kJ/mol, in one whole spin. That functional also gave the harmonic vibrations (by finite differences), the dipoles, the Mayer bond orders and the Hirshfeld charges, whose free atoms are spherical, spin-restricted Hartree–Fock ones.", "energies": "Single points on those structures in def2-TZVPD, with no counterpoise correction. ωB97M-V is the main method, and each molecule has the spin that is lowest in it. Open shells are unrestricted, and so is a singlet saddle, pair's complex or molecule with a partly filled d shell, where ωB97X-D3(BJ) finds that lower. Those states were tested for stability only in that functional, from which the others start. The d⁰ molecules of Cr, Ru and Os were tested too, unless a doubt says otherwise, but are taken as open shells only where all four functionals prefer that by 8 kJ/mol or more, since exact exchange favours it. Other singlet molecules are restricted and untested. r²SCAN has no exact exchange, and usually puts barriers too low. Spin–orbit coupling is left out, but for the levels of free O, OH and halogen atoms, which are from separate first-order PBE0 runs in our DFT code.", "thermal_terms": "Ideal gases at 1 bar, of rigid rotors with unscaled harmonic vibrations, each in one conformer. The entropy of modes under about 100 cm⁻¹ is damped by Grimme's formula. All the methods share these terms.", "rates": "Transition-state theory from the free reactants over each saddle, with Eckart's tunnelling. That is in series with their meeting, as hard spheres 5 Å across, and with the products' parting, by detailed balance with such a meeting (or for a single product, with its falling apart at kT/h). They're forward rates, in the limit of high pressure, with any complex in a steady state. An error of 10 kJ/mol changes one eightfold at 300 °C. The shared entropies' error can be tenfold too, and isn't in the spread."}, "known_errors": ["Against measurements on small molecules, ωB97M-V missed three of our five marks. Its reaction enthalpies are off by 7 kJ/mol on average (8%) in 27 cases with no transition metal, which passed, and by 20 (24%) in 14 with one, which missed. Its 16 rates of abstraction are off threefold on average, which passed. Its 12 other rates are off twentyfold, and their changes between like cases by 106%, which missed. The worst are its only two of transition metals: Ti(NMe2)4 with NH3 is ten million times too slow, for no known reason, and Fe(CO)4 with H2, which changes spin, 20,000 times too fast. Its 20 activation energies are off by 7 kJ/mol (42%), which missed. In that order CCSD(T), which lacks that Ti case, is off by 6%, 16%, elevenfold, eightfold and 21%. Four more cases have no calculated rate. Nearly all the rates are of silanes and germanes, and none is of Mo, W, Ru, Rh or Ir, nor of an exchange between centres, a silylation, an addition to an oxo or a transfer of O.", "In 47 random cases with a rate, most of them small, a separate search from other random starts gave one over ten times higher in 1 (2%), by 300,000 times, and over ten times lower in 2.", "DFT refines only the potential's lowest saddle for a stage, unless that fails. "], "molecules": {"Pt(MeCp)(CH3)3": {"spin": "singlet", "reacting_bonds": ["C–H 1.10 Å, order 0.96"], "charges_e": ["Pt +0.49", "C -0.22"], "dipole_D": 1.75, "symmetry_number": 1}, "H": {"spin": "doublet", "dipole_D": 0.0, "symmetry_number": 1}, "Pt(MeCp)(CH2)(CH3)2": {"spin": "doublet", "charges_e": ["Pt +0.49"], "dipole_D": 1.93, "symmetry_number": 1}, "H2": {"spin": "singlet", "reacting_bonds": ["H–H 0.76 Å, order 1.00"], "dipole_D": 0.0, "symmetry_number": 2}}, "reaction_enthalpy_at_298_K_kJ_mol": {"ωB97M-V": -13.8, "PW6B95-D3(BJ)": -17.7, "PBE0-D3(BJ)": -13.1, "r²SCAN-D4": -34.0, "range": "20.9 kJ/mol, 106% of their mean size", "signs": "agree"}, "of_which_zero_point_kJ_mol": -10.3, "reaction_entropy_at_298_K_J_mol_K": 20.9, "ωB97M-V_reaction_free_energy_at_1_bar_kJ_mol": {"100 °C": -21.9, "200 °C": -24.6, "300 °C": -27.4, "400 °C": -30.4}, "paths": [{"whole_spin": "doublet", "tries": 224, "path": "The lowest found. A lower one may exist.", "stages": [{"saddle_between": "the reactants' complex and the products' complex, by descents on the potential, whose saddle is like this one", "imaginary_mode_cm-1": "1454i", "enthalpy_over_the_free_reactants_at_298_K_kJ_mol": {"ωB97M-V": 26.9, "PW6B95-D3(BJ)": 18.4, "PBE0-D3(BJ)": 13.5, "r²SCAN-D4": -3.1, "range": "30.0 kJ/mol, 194% of their mean size", "signs": "differ"}, "of_which_zero_point_kJ_mol": -4.5, "entropy_at_298_K_J_mol_K": -100.8, "parting": ["C–H 1.36 Å, order 0.49"], "forming": ["H–H 0.95 Å, order 0.46"], "charge_on_the_first_reactants_atoms_e": 0.06, "spin_on_them": 0.59, "structure_Å": "Pt 0.00 0.00 0.00; C 0.59 1.78 -0.83; H 0.80 1.69 -1.90; H -0.21 2.52 -0.69; H 1.50 2.13 -0.32; C -1.14 -0.22 -1.64; H -2.19 0.63 -1.50; H -1.63 -1.20 -1.72; H -0.72 0.10 -2.60; C 1.54 -0.81 -1.09; H 1.51 -1.91 -1.01; H 2.50 -0.45 -0.68; H 1.49 -0.54 -2.15; C -2.92 -1.36 1.06; H -3.43 -0.65 0.39; H -3.56 -1.53 1.94; H -2.80 -2.31 0.53; C -1.59 -0.81 1.49; C -0.38 -1.56 1.66; H -0.28 -2.63 1.51; C 0.64 -0.66 2.12; H 1.67 -0.93 2.35; C 0.07 0.64 2.22; H 0.59 1.54 2.53; C -1.30 0.55 1.82; H -2.02 1.37 1.80; H -2.95 1.20 -1.42"}], "lowest_complexes_found": [{"what": "the reactants' complex", "enthalpy_over_the_free_reactants_at_298_K_kJ_mol": {"ωB97M-V": 1.1, "PW6B95-D3(BJ)": -1.1, "PBE0-D3(BJ)": -1.3, "r²SCAN-D4": -1.9, "range": "3.0 kJ/mol, of values near zero", "signs": "too near zero to tell"}, "entropy_at_298_K_J_mol_K": -63.2, "parting": ["C–H 1.10 Å, order 0.96"], "forming": ["H–H 3.00 Å, order 0.00"], "charge_on_the_first_reactants_atoms_e": -0.02, "spin_on_them": 0.03}]}], "rates": {"°C": [100, 200, 300, 400], "log10_rate_constant_cm3_per_molecule_and_s": {"ωB97M-V": [-14.8, -14.0, -13.4, -13.0], "PW6B95-D3(BJ)": [-13.6, -13.1, -12.7, -12.3], "PBE0-D3(BJ)": [-13.0, -12.5, -12.2, -11.9], "r²SCAN-D4": [-11.1, -11.0, -10.9, -10.8], "range": [3.7, 3.0, 2.5, 2.2]}, "ωB97M-V_log10_chance_per_collision": [-6.1, -5.4, -4.9, -4.5], "ωB97M-V_limited_at_300_°C_by": "a saddle", "ωB97M-V_tunnelling_factor_at_the_highest_saddle": [4.3, 2.4, 1.8, 1.6]}, "run_times": ["search over shapes, conformers and spins, with the learned potential OrbMol-v2, 2 runs (25 to 26 atoms): 144 to 195 s each on 16 vCPUs (AMD EPYC).", "ωB97X-D3(BJ) relaxations and vibrations, and single points in four functionals, in PySCF, 2 runs (25 to 26 atoms): 2,424 to 4,001 s each on 8 vCPUs (AMD EPYC, Intel Xeon).", "ωB97X-D3(BJ) relaxations and vibrations, and single points in four functionals, in PySCF, 2 runs (1 to 2 atoms): 3 to 8 s each on 4 vCPUs (AMD EPYC).", "search over shapes, conformers and spins, with the learned potential OrbMol-v2 (2 atoms): 12 s on 4 vCPUs (Intel Xeon).", "search for a reaction's path, with the learned potential OrbMol-v2, 2 runs (27 atoms): 873 to 1,005 s each on 16 vCPUs (AMD EPYC).", "ωB97X-D3(BJ) saddle search and vibrations, and single points in four functionals, in PySCF (27 atoms): 3,123 s on 8 vCPUs (AMD EPYC).", "ωB97X-D3(BJ) relaxation of a complex, its vibrations, and single points in four functionals, in PySCF (27 atoms): 3,986 s on 8 vCPUs (AMD EPYC)."]}